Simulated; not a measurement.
{"material": "Fm-3m Rh(100) on P6₃/mmc MgMoN₂(10-12)", "family": "metals on semiconductors and insulators", "design": {"substrate": "MgMoN2", "film": "Rh", "fit": 1}, "method": "One abrupt interface between two stoichiometric slabs in vacuum, at 0 K, with the film strained to the substrate. Indices are on the axes of each space group's standard setting. Each crystal was relaxed beforehand in r²SCAN+rVV10 in VASP. The learned potential PET-MAD ranked its faces and endings, and with D3 chose the arrangement, and but for magnetic metals and some other magnets set the film's thinning and inner displacements and each slab's far face, which DFT holds as they are. r²SCAN+rVV10 in our DFT code (PAW, 480 eV, dipole correction) relaxed up to 6 Å on each side of the interface, and the same atoms of each slab alone, for up to three pairs of endings. The values are those of the pair with the highest work of separation less the cost of its two cuts, which is the potential's less what the bare slabs gain in DFT. Band edges are those of the unstrained bulk crystals in HSE06, plus any spin–orbit shift from r²SCAN in VASP, lined up by the atoms' potentials in each slab's middle, and followed to the interface along any field there.", "check_against_measurements": {"summary": "The barriers were compared with published measurements on 249 pairs, whatever face was measured and with a pair's two barriers related by its measured gap, and were 0.45 eV off for electrons and 0.53 for holes (root mean square), with the largest misses on wide gaps. Their differences between two substrates under one metal beat predicting none, though for electrons only narrowly without the gaps of over 5 eV, but those between two metals on one substrate didn't: they were 0.44 eV off against 0.38, though 70% of those measured at 0.2 eV or more had the right sign. The works were compared with those of 62 pairs, mostly from liquid drops on ceramics or glass and then raised by 28% (the median by which the solid metals' calculated surface energies exceed their liquids' measured surface tensions), and were 0.76 J/m² too high on average, most of all on nitrides, SiC and diamond, and their differences were worse than predicting none (1.04 against 0.54 J/m²). The dipole is unchecked. Where two metals' barriers were calculated to differ by 0.65 eV or more, the measured difference was typically a third of that, so a ranking of metals is the calculation's, and may not hold in real contacts. The 25 electron barriers that were calculated at 0.6 eV or less, with 1.5 eV or more for holes, were 0.5 eV too low on average. About a fifth of the library was added after this comparison: most of its magnets, ordered alloys and semimetals, every crystal of over 24 atoms, and those with Pr, Nd or a noble gas. Eleven electron barriers with those metals, seven of them Cr's, were then 0.77 eV off, or 0.43 without Cr on BN, which was 2.2 eV too low. Three more were stopped unfinished.", "properties": {"electron barrier": {"bar": "missed, with an error in a change of substrate of 0.63 eV, against a bar of 0.40 and 1.31 for predicting no change", "least_change_taken_as_resolved": "0.65 eV"}, "hole barrier": {"bar": "missed, with an error in a change of substrate of 0.80 eV, against a bar of 0.40 and 1.71 for predicting no change", "least_change_taken_as_resolved": "0.8 eV"}}, "failed": {"a barrier's change between two metals on one substrate": "an error of 0.44 eV, against a bar of 0.40 and 0.38 for predicting no change", "work of separation": "an error in a change of 1.04 J/m², against a bar of 0.45 and 0.54 for predicting no change"}}, "known_limit": "Against measurements of liquid metals on crystals with a gap, this method's works of separation did worse than predicting no change. They are those of ideal, clean faces, and can be many times the measured ones, above all on diamond, SiC and nitrides.", "warnings": ["Nothing tests how far the two crystals would react in time, or whether this interface could be grown. Other faces, endings or oxygen contents can give very different values."], "caution": "Some of these results are doubtful; see the notes after them.", "substrate": {"formula": "MgMoN2", "space_group": "P6_3/mmc", "lattice_lengths_A": [2.906, 2.906, 10.504], "face": "(10-12)", "cells_in_the_ending": 1, "outer_planes_before_relaxing": "N, MoN at 1.1 Å, Mg₂N at 1.4 Å, Mo at 1.7 Å", "on_the_relaxed_bare_face": "each element's outermost atom lies at a depth of 0.0 Å for N, 1.0 Å for Mo and 1.0 Å for Mg", "hse06_gap_eV": 1.28, "r2scan_rvv10_gap_without_spin_orbit_coupling_eV": 0.87, "spin_orbit_coupling_included": true, "bare_ionisation_energy_eV": 4.59, "bare_electron_affinity_eV": 3.31}, "film": {"formula": "Rh", "space_group": "Fm-3m", "lattice_lengths_A": [3.795, 3.795, 3.795], "face": "(100)", "cells_in_the_ending": 1, "outer_planes_before_relaxing": "Rh, Rh at 1.9 Å", "note": "The lattice lengths are the unstrained crystal's, and the bare levels the strained film's.", "bare_work_function_eV": 5.2}, "fit": "10 cells of Rh(100) on 2 of MgMoN₂(10-12), with [01-3] along [1-210], in 67.7 Å² and 230 atoms; the film is strained by −2.9% and −3.1% in the plane and +2.7% along its normal", "values": {"electron_barrier_eV": 1.2, "hole_barrier_eV": 0.08, "work_of_separation_J_per_m2": 3.31, "shortest_distance_across_A": 1.97, "interface_dipole_eV": 0.69}, "standard_errors": {"electron_barrier_eV": 0.2, "hole_barrier_eV": 0.2, "interface_dipole_eV": 0.2}, "definitions": {"electron_barrier_eV": "The substrate's conduction edge less the Fermi level.", "hole_barrier_eV": "The Fermi level less the substrate's valence edge.", "work_of_separation_J_per_m2": "The energy to part the interface into two relaxed slabs, with the film still strained.", "shortest_distance_across_A": "The shortest distance between an atom of the substrate and one of the film.", "interface_dipole_eV": "How far joining raises the film's levels against the substrate's, from where a common vacuum level puts them.", "standard_errors": "Rough allowances for tied endings, a field in a slab, charge in r²SCAN's bands or a semimetal's gap on the k-mesh. They aren't statistical, and leave out the method's own error."}, "search": ["the learned potential PET-MAD, with D3's dispersion, relaxed 32 placings, and has a work of separation of 3.35 J/m² for this one", "MgMoN₂ ends, before relaxing and in one cell of its face, in N, MoN at 1.1 Å, Mg₂N at 1.4 Å, Mo at 1.7 Å"], "other_endings": [], "bonding": "shortest distance across 1.97 Å (Rh–N, the film's atom first); contacts within 1.17 times their covalent radii and 0.7 Å of both atoms' shortest: Rh–N 10.3 per nm² at 1.97–2.08 Å, Rh–Mo 10.3 per nm² at 2.51–3.14 Å, Rh–Mg 8.9 per nm² at 2.64–3.19 Å", "structure": {"cell_A": [[5.813, 0.0, 0.0], [0.0, 11.648, 0.0], [0.0, 0.0, 50.4]], "symbols": "N Mo N Mg Mg N Mo N N Mo N Mg Mg N Mo N N Mo N Mg Mg N Mo N N Mo N Mg Mg N Mo N N Mo N Mg Mg N Mo N N Mo N Mg Mg N Mo N N Mo N Mg Mg N Mo N N Mo N Mg Mg N Mo N N Mo N Mg Mg N Mo N N Mo N Mg Mg N Mo N N Mo N Mg Mg N Mo N N Mo N Mg Mg N Mo N N Mo N Mg Mg N Mo N N Mo N Mg Mg N Mo N N Mo N Mg Mg N Mo N N Mo N Mg Mg N Mo N N Mo N Mg Mg N Mo N N Mo N Mg Mg N Mo N N Mo N Mg Mg N Mo N N Mo N Mg Mg N Mo N Rh Rh Rh Rh Rh Rh Rh Rh Rh Rh Rh Rh Rh Rh Rh Rh Rh Rh Rh Rh Rh Rh Rh Rh Rh Rh Rh Rh Rh Rh Rh Rh Rh Rh Rh Rh Rh Rh Rh Rh Rh Rh Rh Rh Rh Rh Rh Rh Rh Rh Rh Rh Rh Rh Rh Rh Rh Rh Rh Rh Rh Rh Rh Rh Rh Rh Rh Rh Rh Rh", "substrate_atoms": 160, "positions_from_the_learned_potential_A": [[1.45, 8.85, 7.32], [1.46, 10.31, 8.31], [5.81, 0.19, 8.3], [1.45, 1.77, 8.48], [5.81, 7.7, 8.39], [0.0, 3.38, 8.67], [1.46, 4.8, 9.09], [0.0, 9.61, 9.64], [1.46, 6.78, 9.79], [0.0, 11.52, 10.53], [1.46, 1.38, 10.67], [0.0, 2.89, 10.83], [1.45, 8.72, 10.85], [1.46, 4.5, 11.02], [0.0, 6.05, 11.19], [1.45, 10.71, 11.82], [0.0, 7.92, 12.17], [1.45, 0.94, 12.73], [0.0, 2.47, 12.92], [1.45, 4.03, 13.1], [0.0, 9.86, 13.1], [0.0, 5.6, 13.28], [1.45, 7.13, 13.48], [0.0, 0.14, 14.04], [1.45, 9.02, 14.43], [0.0, 2.03, 14.99], [1.45, 3.56, 15.19], [0.0, 5.12, 15.37], [1.45, 10.95, 15.37], [1.45, 6.69, 15.55], [0.0, 8.22, 15.75], [1.45, 1.23, 16.31], [-0.0, 10.11, 16.7], [1.45, 3.12, 17.26], [0.0, 4.64, 17.46], [1.45, 6.21, 17.64], [0.0, 0.39, 17.64], [-0.0, 7.78, 17.82], [1.45, 9.3, 18.02], [0.0, 2.31, 18.58], [1.45, 11.19, 18.97], [-0.0, 4.2, 19.53], [1.45, 5.73, 19.73], [0.0, 7.3, 19.91], [1.45, 1.47, 19.91], [1.45, 8.86, 20.09], [0.0, 10.39, 20.29], [1.45, 3.4, 20.85], [2.91, 0.63, 21.24], [1.45, 5.29, 21.8], [0.0, 6.82, 22.0], [1.45, 8.39, 22.18], [0.0, 2.56, 22.18], [2.91, 9.95, 22.36], [1.45, 11.48, 22.56], [0.0, 4.49, 23.12], [1.45, 1.72, 23.51], [2.91, 6.38, 24.07], [1.45, 7.91, 24.27], [0.0, 9.47, 24.45], [1.45, 3.65, 24.45], [1.45, 11.03, 24.62], [0.0, 0.91, 24.82], [1.45, 5.58, 25.38], [2.91, 2.8, 25.75], [1.45, 7.47, 26.33], [5.81, 9.0, 26.55], [1.45, 10.57, 26.73], [5.81, 4.74, 26.71], [2.91, 0.47, 26.88], [1.46, 1.99, 27.05], [5.81, 6.69, 27.66], [1.46, 3.88, 28.0], [2.87, 8.55, 28.6], [1.45, 10.06, 28.81], [0.04, 0.01, 29.15], [1.44, 5.88, 28.98], [1.49, 1.57, 29.1], [5.81, 3.03, 29.27], [2.94, 5.09, 30.33], [4.36, 8.85, 7.32], [4.36, 10.31, 8.31], [2.91, 0.19, 8.3], [4.36, 1.77, 8.48], [2.91, 7.7, 8.39], [2.91, 3.38, 8.67], [4.37, 4.8, 9.09], [2.91, 9.61, 9.64], [4.36, 6.78, 9.79], [2.91, 11.52, 10.53], [4.36, 1.38, 10.67], [2.91, 2.89, 10.83], [4.36, 8.72, 10.85], [4.36, 4.5, 11.02], [2.91, 6.05, 11.19], [4.36, 10.71, 11.82], [2.91, 7.92, 12.17], [4.36, 0.94, 12.73], [2.91, 2.47, 12.92], [4.36, 4.03, 13.1], [2.91, 9.86, 13.1], [2.91, 5.6, 13.28], [4.36, 7.13, 13.48], [2.91, 0.14, 14.04], [4.36, 9.02, 14.43], [2.91, 2.03, 14.99], [4.36, 3.56, 15.19], [2.91, 5.12, 15.37], [4.36, 10.95, 15.37], [4.36, 6.69, 15.55], [2.91, 8.22, 15.75], [4.36, 1.23, 16.31], [2.91, 10.11, 16.7], [4.36, 3.12, 17.26], [2.91, 4.64, 17.46], [4.36, 6.21, 17.64], [2.91, 0.39, 17.64], [2.91, 7.78, 17.82], [4.36, 9.3, 18.02], [2.91, 2.31, 18.58], [4.36, 11.19, 18.97], [2.91, 4.2, 19.53], [4.36, 5.73, 19.73], [2.91, 7.3, 19.91], [4.36, 1.47, 19.91], [4.36, 8.86, 20.09], [2.91, 10.39, 20.29], [4.36, 3.4, 20.85], [5.81, 0.63, 21.24], [4.36, 5.29, 21.8], [2.91, 6.82, 22.0], [4.36, 8.39, 22.18], [2.91, 2.56, 22.18], [5.81, 9.95, 22.36], [4.36, 11.48, 22.56], [2.91, 4.49, 23.12], [4.36, 1.72, 23.51], [5.81, 6.38, 24.07], [4.36, 7.91, 24.27], [2.91, 9.47, 24.45], [4.36, 3.65, 24.45], [4.36, 11.03, 24.62], [2.91, 0.91, 24.81], [4.36, 5.58, 25.38], [0.0, 2.8, 25.75], [4.36, 7.48, 26.34], [2.9, 8.99, 26.54], [4.36, 10.56, 26.73], [2.9, 4.74, 26.7], [0.0, 0.47, 26.89], [4.36, 1.99, 27.03], [2.9, 6.68, 27.64], [4.35, 3.88, 28.01], [0.01, 8.57, 28.61], [4.35, 10.02, 28.84], [2.95, 11.63, 29.08], [4.39, 5.91, 28.99], [4.35, 1.57, 29.04], [2.92, 3.06, 29.27], [0.07, 4.87, 30.08], [1.34, 4.0, 43.08], [5.4, 3.42, 41.19], [3.66, 2.84, 39.25], [5.4, 3.42, 37.31], [3.65, 2.85, 35.41], [5.43, 3.46, 33.47], [3.64, 2.73, 31.65], [2.5, 6.33, 43.08], [0.75, 5.75, 41.19], [4.82, 5.17, 39.25], [0.75, 5.75, 37.31], [4.82, 5.19, 35.37], [0.75, 5.78, 33.45], [4.59, 5.15, 31.53], [4.82, 5.17, 43.08], [3.08, 4.58, 41.19], [1.33, 4.0, 39.25], [3.08, 4.59, 37.31], [1.31, 4.01, 35.41], [3.03, 4.59, 33.5], [1.45, 4.22, 31.36], [1.34, 9.83, 43.08], [5.4, 9.24, 41.19], [3.66, 8.66, 39.25], [5.4, 9.25, 37.31], [3.65, 8.65, 35.31], [5.41, 9.22, 33.3], [4.28, 9.05, 30.68], [3.66, 8.66, 43.08], [1.91, 8.08, 41.19], [0.17, 7.5, 39.25], [1.91, 8.08, 37.31], [0.17, 7.52, 35.33], [1.91, 8.11, 33.31], [0.18, 7.37, 31.45], [0.17, 7.5, 43.08], [4.24, 6.91, 41.19], [2.5, 6.33, 39.25], [4.24, 6.92, 37.31], [2.49, 6.34, 35.36], [4.21, 6.93, 33.4], [2.72, 6.99, 31.05], [2.5, 0.51, 43.08], [0.75, 11.57, 41.19], [4.82, 10.99, 39.25], [0.75, 11.58, 37.31], [4.82, 10.95, 35.36], [0.77, 11.54, 33.51], [4.94, 11.18, 31.64], [4.82, 10.99, 43.08], [3.08, 10.41, 41.19], [1.33, 9.83, 39.25], [3.08, 10.41, 37.31], [1.35, 9.8, 35.36], [3.07, 10.36, 33.37], [1.51, 9.57, 30.82], [3.66, 2.84, 43.08], [1.91, 2.25, 41.19], [0.17, 1.67, 39.25], [1.91, 2.26, 37.31], [0.16, 1.67, 35.4], [1.91, 2.26, 33.51], [0.25, 1.79, 31.61], [0.17, 1.67, 43.08], [4.24, 1.09, 41.19], [2.5, 0.51, 39.25], [4.24, 1.09, 37.31], [2.51, 0.5, 35.39], [4.25, 1.09, 33.51], [2.44, 0.4, 31.64]], "relaxed_positions_A": [[1.45, 8.85, 7.32], [1.46, 10.31, 8.31], [5.81, 0.19, 8.3], [1.45, 1.77, 8.48], [5.81, 7.7, 8.39], [0.0, 3.38, 8.67], [1.46, 4.8, 9.09], [0.0, 9.61, 9.64], [1.46, 6.78, 9.79], [0.0, 11.52, 10.53], [1.46, 1.38, 10.67], [0.0, 2.89, 10.83], [1.45, 8.72, 10.85], [1.46, 4.5, 11.02], [0.0, 6.05, 11.19], [1.45, 10.71, 11.82], [0.0, 7.92, 12.17], [1.45, 0.94, 12.73], [0.0, 2.47, 12.92], [1.45, 4.03, 13.1], [0.0, 9.86, 13.1], [0.0, 5.6, 13.28], [1.45, 7.13, 13.48], [0.0, 0.14, 14.04], [1.45, 9.02, 14.43], [0.0, 2.03, 14.99], [1.45, 3.56, 15.19], [0.0, 5.12, 15.37], [1.45, 10.95, 15.37], [1.45, 6.69, 15.55], [0.0, 8.22, 15.75], [1.45, 1.23, 16.31], [0.0, 10.11, 16.7], [1.45, 3.12, 17.26], [0.0, 4.64, 17.46], [1.45, 6.21, 17.64], [0.0, 0.39, 17.64], [0.0, 7.78, 17.82], [1.45, 9.3, 18.02], [0.0, 2.31, 18.58], [1.45, 11.19, 18.97], [0.0, 4.2, 19.53], [1.45, 5.73, 19.73], [0.0, 7.3, 19.91], [1.45, 1.47, 19.91], [1.45, 8.86, 20.09], [0.0, 10.39, 20.29], [1.45, 3.4, 20.85], [2.91, 0.63, 21.24], [1.45, 5.29, 21.8], [0.0, 6.82, 22.0], [1.45, 8.39, 22.18], [0.0, 2.56, 22.18], [2.91, 9.95, 22.36], [1.45, 11.48, 22.56], [0.0, 4.49, 23.12], [1.45, 1.72, 23.51], [2.91, 6.38, 24.07], [1.45, 7.91, 24.27], [0.0, 9.47, 24.45], [1.45, 3.65, 24.45], [1.45, 11.04, 24.62], [0.0, 0.91, 24.82], [1.45, 5.58, 25.39], [2.9, 2.81, 25.75], [1.45, 7.47, 26.35], [5.81, 9.0, 26.57], [1.45, 10.58, 26.74], [5.81, 4.73, 26.72], [2.91, 0.48, 26.88], [1.46, 2.0, 27.06], [5.81, 6.71, 27.69], [1.45, 3.88, 28.03], [2.86, 8.55, 28.63], [1.45, 10.07, 28.83], [0.03, 0.02, 29.17], [1.44, 5.87, 29.0], [1.49, 1.58, 29.1], [5.8, 2.99, 29.33], [2.94, 5.07, 30.38], [4.36, 8.85, 7.32], [4.36, 10.31, 8.31], [2.91, 0.19, 8.3], [4.36, 1.77, 8.48], [2.91, 7.7, 8.39], [2.91, 3.38, 8.67], [4.37, 4.8, 9.09], [2.91, 9.61, 9.64], [4.36, 6.78, 9.79], [2.91, 11.52, 10.53], [4.36, 1.38, 10.67], [2.91, 2.89, 10.83], [4.36, 8.72, 10.85], [4.36, 4.5, 11.02], [2.91, 6.05, 11.19], [4.36, 10.71, 11.82], [2.91, 7.92, 12.17], [4.36, 0.94, 12.73], [2.91, 2.47, 12.92], [4.36, 4.03, 13.1], [2.91, 9.86, 13.1], [2.91, 5.6, 13.28], [4.36, 7.13, 13.48], [2.91, 0.14, 14.04], [4.36, 9.02, 14.43], [2.91, 2.03, 14.99], [4.36, 3.56, 15.19], [2.91, 5.12, 15.37], [4.36, 10.95, 15.37], [4.36, 6.69, 15.55], [2.91, 8.22, 15.75], [4.36, 1.23, 16.31], [2.91, 10.11, 16.7], [4.36, 3.12, 17.26], [2.91, 4.64, 17.46], [4.36, 6.21, 17.64], [2.91, 0.39, 17.64], [2.91, 7.78, 17.82], [4.36, 9.3, 18.02], [2.91, 2.31, 18.58], [4.36, 11.19, 18.97], [2.91, 4.2, 19.53], [4.36, 5.73, 19.73], [2.91, 7.3, 19.91], [4.36, 1.47, 19.91], [4.36, 8.86, 20.09], [2.91, 10.39, 20.29], [4.36, 3.4, 20.85], [5.81, 0.63, 21.24], [4.36, 5.29, 21.8], [2.91, 6.82, 22.0], [4.36, 8.39, 22.18], [2.91, 2.56, 22.18], [5.81, 9.95, 22.36], [4.36, 11.48, 22.56], [2.91, 4.49, 23.12], [4.36, 1.72, 23.51], [5.81, 6.38, 24.07], [4.36, 7.91, 24.27], [2.91, 9.47, 24.45], [4.36, 3.65, 24.45], [4.36, 11.04, 24.62], [2.91, 0.91, 24.81], [4.36, 5.59, 25.39], [0.0, 2.81, 25.75], [4.36, 7.48, 26.36], [2.89, 9.0, 26.56], [4.36, 10.57, 26.74], [2.9, 4.74, 26.71], [-0.0, 0.48, 26.89], [4.36, 2.0, 27.04], [2.9, 6.69, 27.66], [4.34, 3.89, 28.03], [0.01, 8.58, 28.66], [4.35, 10.03, 28.86], [2.94, 11.64, 29.09], [4.39, 5.87, 28.99], [4.34, 1.57, 29.03], [2.92, 3.07, 29.28], [0.09, 4.82, 30.11], [1.36, 4.02, 43.11], [5.43, 3.44, 41.23], [3.69, 2.86, 39.29], [5.43, 3.44, 37.35], [3.68, 2.87, 35.43], [5.47, 3.47, 33.51], [3.7, 2.78, 31.65], [2.53, 6.35, 43.11], [0.78, 5.77, 41.23], [4.85, 5.19, 39.29], [0.78, 5.77, 37.35], [4.85, 5.21, 35.4], [0.77, 5.8, 33.46], [4.62, 5.21, 31.54], [4.85, 5.19, 43.11], [3.11, 4.6, 41.23], [1.36, 4.02, 39.29], [3.1, 4.61, 37.35], [1.35, 4.03, 35.45], [3.06, 4.6, 33.52], [1.46, 4.16, 31.43], [1.36, 9.85, 43.11], [5.43, 9.26, 41.23], [3.69, 8.68, 39.29], [5.43, 9.27, 37.35], [3.68, 8.68, 35.36], [5.43, 9.24, 33.4], [4.27, 9.03, 30.68], [3.69, 8.68, 43.11], [1.94, 8.1, 41.23], [0.2, 7.52, 39.29], [1.94, 8.1, 37.35], [0.19, 7.54, 35.37], [1.95, 8.13, 33.34], [0.19, 7.44, 31.48], [0.2, 7.52, 43.11], [4.27, 6.93, 41.23], [2.52, 6.35, 39.29], [4.27, 6.94, 37.35], [2.52, 6.36, 35.38], [4.24, 6.95, 33.44], [2.71, 6.99, 31.04], [2.53, 0.53, 43.11], [0.78, 11.59, 41.23], [4.85, 11.01, 39.29], [0.78, 11.6, 37.35], [4.85, 10.98, 35.39], [0.8, 11.56, 33.55], [4.97, 11.13, 31.68], [4.85, 11.01, 43.11], [3.11, 10.43, 41.23], [1.36, 9.85, 39.29], [3.1, 10.43, 37.35], [1.38, 9.83, 35.41], [3.1, 10.38, 33.42], [1.56, 9.59, 30.83], [3.69, 2.86, 43.11], [1.94, 2.27, 41.23], [0.2, 1.69, 39.29], [1.94, 2.28, 37.35], [0.2, 1.69, 35.42], [1.95, 2.28, 33.53], [0.26, 1.75, 31.66], [0.2, 1.69, 43.11], [4.27, 1.11, 41.23], [2.52, 0.53, 39.29], [4.27, 1.11, 37.35], [2.54, 0.52, 35.42], [4.28, 1.11, 33.52], [2.48, 0.43, 31.67]], "largest_force_eV_per_A": 0.036}, "notes_on_the_results": {"warnings": ["Alone, the slab of MgMoN₂ has states deep in its gap, as a face that isn't fully reconstructed does. Its bare levels, the dipole and the work may therefore be far from a real surface's, and so may the line-up where the crystals hardly bond.", "The Fermi level has reached r²SCAN's own valence band, whose carriers hold it back, so the barriers are less sure. The edges are read just behind the relaxed atoms."]}, "run_times": ["structure search with the learned potential PET-MAD and D3 (230 atoms): 481 s on 16 vCPUs (AMD EPYC).", "r²SCAN+rVV10 potentials and edges of a bulk crystal in our DFT code (8 atoms): 4 s on 16 vCPUs (AMD EPYC).", "HSE06 band edges of a bulk crystal in our DFT code (8 atoms): 5 s on 16 vCPUs (AMD EPYC).", "r²SCAN+rVV10 relaxation of a slab in our DFT code, 3 runs (70 to 230 atoms): 130 to 1,202 s each on 16 vCPUs (AMD EPYC, Intel Xeon).", "r²SCAN+rVV10 single point of a slab in our DFT code (230 atoms): 689 s on 60 vCPUs (Intel Xeon).", "r²SCAN+rVV10 single point of a slab in our DFT code, 2 runs (70 to 160 atoms): 210 to 471 s each on 16 vCPUs (Intel Xeon)."]}